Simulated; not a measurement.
{"material": "R-3c Ni₃C(10-14) on Fm-3m K₂SiF₆(110)", "family": "metals on semiconductors and insulators", "design": {"substrate": "K2SiF6", "film": "Ni3C", "fit": 1}, "method": "One abrupt interface between two stoichiometric slabs in vacuum, at 0 K, with the film strained to the substrate. Indices are on the axes of each space group's standard setting. Each crystal was relaxed beforehand in r²SCAN+rVV10 in VASP. The learned potential PET-MAD ranked its faces and endings, and with D3 chose the arrangement, and but for magnetic metals and some other magnets set the film's thinning and inner displacements and each slab's far face, which DFT holds as they are. r²SCAN+rVV10 in our DFT code (PAW, 480 eV, dipole correction) relaxed up to 6 Å on each side of the interface, and the same atoms of each slab alone, for up to three pairs of endings. The values are those of the pair with the highest work of separation less the cost of its two cuts, which is the potential's less what the bare slabs gain in DFT. Band edges are those of the unstrained bulk crystals in HSE06, plus any spin–orbit shift from r²SCAN in VASP, lined up by the atoms' potentials in each slab's middle, and followed to the interface along any field there.", "check_against_measurements": {"summary": "The barriers were compared with published measurements on 249 pairs, whatever face was measured and with a pair's two barriers related by its measured gap, and were 0.45 eV off for electrons and 0.53 for holes (root mean square), with the largest misses on wide gaps. Their differences between two substrates under one metal beat predicting none, though for electrons only narrowly without the gaps of over 5 eV, but those between two metals on one substrate didn't: they were 0.44 eV off against 0.38, though 70% of those measured at 0.2 eV or more had the right sign. The works were compared with those of 62 pairs, mostly from liquid drops on ceramics or glass and then raised by 28% (the median by which the solid metals' calculated surface energies exceed their liquids' measured surface tensions), and were 0.76 J/m² too high on average, most of all on nitrides, SiC and diamond, and their differences were worse than predicting none (1.04 against 0.54 J/m²). The dipole is unchecked. Where two metals' barriers were calculated to differ by 0.65 eV or more, the measured difference was typically a third of that, so a ranking of metals is the calculation's, and may not hold in real contacts. The 25 electron barriers that were calculated at 0.6 eV or less, with 1.5 eV or more for holes, were 0.5 eV too low on average. About a fifth of the library was added after this comparison: most of its magnets, ordered alloys and semimetals, every crystal of over 24 atoms, and those with Pr, Nd or a noble gas. Eleven electron barriers with those metals, seven of them Cr's, were then 0.77 eV off, or 0.43 without Cr on BN, which was 2.2 eV too low. Three more were stopped unfinished.", "properties": {"electron barrier": {"bar": "missed, with an error in a change of substrate of 0.63 eV, against a bar of 0.40 and 1.31 for predicting no change", "least_change_taken_as_resolved": "0.65 eV"}, "hole barrier": {"bar": "missed, with an error in a change of substrate of 0.80 eV, against a bar of 0.40 and 1.71 for predicting no change", "least_change_taken_as_resolved": "0.8 eV"}}, "failed": {"a barrier's change between two metals on one substrate": "an error of 0.44 eV, against a bar of 0.40 and 0.38 for predicting no change", "work of separation": "an error in a change of 1.04 J/m², against a bar of 0.45 and 0.54 for predicting no change"}}, "known_limit": "Against measurements of liquid metals on crystals with a gap, this method's works of separation did worse than predicting no change. They are those of ideal, clean faces, and can be many times the measured ones, above all on diamond, SiC and nitrides. Our DFT code often warns that a k-mesh, which is shifted off Γ, lacks the crystal's symmetry. For 107 bulk crystals with that warning, the HSE06 gaps were within 0.1 eV of VASP's. Its effect on the slabs is untested.", "warnings": ["Nothing tests how far the two crystals would react in time, or whether this interface could be grown. Other faces, endings or oxygen contents can give very different values."], "substrate": {"formula": "K2SiF6", "space_group": "Fm-3m", "lattice_lengths_A": [7.905, 7.905, 7.905], "face": "(110)", "cells_in_the_ending": 1, "outer_planes_before_relaxing": "F₂, K₂SiF₂ at 1.2 Å, F₂ at 2.4 Å, F₂ at 2.8 Å", "on_the_relaxed_bare_face": "each element's outermost atom lies at a depth of 0.0 Å for F, 1.1 Å for Si and 1.2 Å for K", "hse06_gap_eV": 10.2, "r2scan_rvv10_gap_without_spin_orbit_coupling_eV": 8.76, "spin_orbit_coupling_included": false, "bare_ionisation_energy_eV": 10.39, "bare_electron_affinity_eV": 0.18}, "film": {"formula": "Ni3C", "space_group": "R-3c", "lattice_lengths_A": [4.548, 4.548, 12.779], "face": "(10-14)", "cells_in_the_ending": 1, "outer_planes_before_relaxing": "Ni₂, Ni₂C₂ at 0.8 Å, Ni₂ at 1.6 Å, Ni₂ at 2.5 Å", "on_the_relaxed_bare_face": "each element's outermost atom lies at a depth of 0.0 Å for Ni and 0.5 Å for C", "note": "The lattice lengths are the unstrained crystal's, and the bare levels the strained film's.", "bare_work_function_eV": 4.73}, "fit": "3 cells of Ni₃C(10-14) on 2 of K₂SiF₆(110), with [3-2-1-1] along [001], in 88.4 Å² and 246 atoms; the film is strained by +0.4% and −4.5% in the plane and +2.0% along its normal", "values": {"electron_barrier_eV": 3.79, "hole_barrier_eV": 6.42, "work_of_separation_J_per_m2": 0.4, "shortest_distance_across_A": 2.11, "interface_dipole_eV": 0.76}, "standard_errors": {}, "definitions": {"electron_barrier_eV": "The substrate's conduction edge less the Fermi level.", "hole_barrier_eV": "The Fermi level less the substrate's valence edge.", "work_of_separation_J_per_m2": "The energy to part the interface into two relaxed slabs, with the film still strained.", "shortest_distance_across_A": "The shortest distance between an atom of the substrate and one of the film.", "interface_dipole_eV": "How far joining raises the film's levels against the substrate's, from where a common vacuum level puts them."}, "search": ["the learned potential PET-MAD, with D3's dispersion, relaxed 30 placings of 3 pairs of endings, and has a work of separation of 0.55 J/m² for this one", "K₂SiF₆ ends, before relaxing and in one cell of its face, in F₂, K₂SiF₂ at 1.2 Å, F₂ at 2.4 Å, F₂ at 2.8 Å", "Ni₃C ends, before relaxing and in one cell of its face, in Ni₂, Ni₂C₂ at 0.8 Å, Ni₂ at 1.6 Å, Ni₂ at 2.5 Å"], "other_endings": ["in the same DFT with Ni₃C ending in Ni₂, Ni₂ at 0.9 Å, Ni₂C₂ at 1.7 Å, Ni₂ at 2.5 Å, which ranks 0.17 J/m² behind: electron barrier 3.18 eV, hole barrier 7.02 eV, dipole +0.98 eV and work of separation 0.43 J/m², with a bare work function of 4.34 eV for Ni₃C and Ni–F nearest across (its joined cell's furthest atom, of F, moved 0.76 Å)", "in the same DFT with Ni₃C ending in Ni₂C₂, Ni₂ at 0.8 Å, Ni₂ at 1.7 Å, Ni₂C₂ at 2.5 Å, which ranks 0.30 J/m² behind: electron barrier 4.64 eV, hole barrier 5.57 eV, dipole +0.62 eV and work of separation 0.29 J/m², with a bare work function of 5.44 eV for Ni₃C and Ni–F nearest across (its joined cell's furthest atom, of Ni, moved 0.27 Å)"], "bonding": "shortest distance across 2.11 Å (Ni–F, the film's atom first); contacts within 1.17 times their covalent radii and 0.7 Å of both atoms' shortest: Ni–F 1.1 per nm² at 2.11 Å, Ni–K 4.5 per nm² at 3.46–3.71 Å", "structure": {"cell_A": [[0.0, 7.905, 0.0], [-11.179, 0.0, 0.0], [0.0, 0.0, 46.08]], "symbols": "F F K K Si F F F F F F K K Si F F F F F F K K Si F F F F F F K K Si F F F F F F K K Si F F F F F F K K Si F F F F F F K K Si F F F F F F K K Si F F F F F F K K Si F F F F F F K K Si F F F F F F K K Si F F F F F F K K Si F F F F F F K K Si F F F F F F K K Si F F F F Ni Ni Ni Ni C C Ni Ni Ni Ni Ni Ni C C Ni Ni Ni Ni Ni Ni C C Ni Ni Ni Ni Ni Ni C C Ni Ni Ni Ni Ni Ni C C Ni Ni Ni Ni Ni Ni C C Ni Ni Ni Ni Ni Ni C C Ni Ni Ni Ni Ni Ni C C Ni Ni Ni Ni Ni Ni C C Ni Ni Ni Ni Ni Ni C C Ni Ni Ni Ni Ni Ni C C Ni Ni Ni Ni Ni Ni C C Ni Ni Ni Ni Ni Ni C C Ni Ni Ni Ni Ni Ni C C Ni Ni Ni Ni Ni Ni C C Ni Ni", "substrate_atoms": 126, "positions_from_the_learned_potential_A": [[-1.23, 0.01, 6.82], [-4.37, 0.01, 6.82], [-2.8, 1.87, 8.03], [-2.8, 6.04, 8.03], [-0.0, 0.0, 7.96], [-5.59, 6.21, 8.01], [-5.59, 1.7, 8.01], [-4.4, 0.0, 9.2], [-1.19, 0.0, 9.2], [-3.99, 3.95, 9.55], [-1.61, 3.95, 9.55], [-0.0, 5.96, 10.8], [-5.59, 1.95, 10.8], [-2.8, 3.95, 10.77], [-2.8, 2.26, 10.77], [-2.8, 5.65, 10.77], [-1.6, 3.95, 11.96], [-4.0, 3.95, 11.96], [-1.2, 0.0, 12.44], [-4.39, 0.0, 12.44], [-2.79, 1.98, 13.64], [-2.79, 5.93, 13.64], [-5.59, 0.0, 13.64], [-0.0, 6.21, 13.64], [-0.0, 1.7, 13.64], [-4.39, 0.0, 14.84], [-1.2, 0.0, 14.84], [-4.0, 3.95, 15.23], [-1.59, 3.95, 15.23], [-5.59, 5.93, 16.44], [-0.0, 1.98, 16.44], [-2.79, 3.95, 16.44], [-2.79, 2.25, 16.44], [-2.79, 5.65, 16.44], [-1.59, 3.95, 17.64], [-4.0, 3.95, 17.64], [-1.2, 0.0, 18.03], [-4.39, 0.0, 18.03], [-2.79, 1.98, 19.23], [-2.79, 5.93, 19.23], [-5.59, 0.0, 19.23], [-5.59, 6.21, 19.23], [-5.59, 1.7, 19.23], [-4.39, 0.0, 20.43], [-1.2, 0.0, 20.43], [-3.99, 3.97, 20.97], [-1.59, 3.96, 20.96], [-5.59, 5.94, 22.02], [-5.58, 1.97, 22.02], [-2.79, 3.96, 22.16], [-2.79, 2.27, 22.16], [-2.77, 5.66, 22.17], [-1.58, 3.95, 23.37], [-3.97, 3.97, 23.38], [-1.23, 0.24, 23.98], [-4.35, 0.1, 23.7], [-2.8, 2.08, 25.04], [-2.8, 6.02, 24.85], [-5.59, 0.02, 24.84], [-5.47, 6.24, 24.85], [-5.7, 1.69, 24.88], [-4.41, 0.12, 26.08], [-1.01, 7.39, 26.22], [-6.82, 0.01, 6.82], [-9.96, 0.01, 6.82], [-8.39, 1.87, 8.03], [-8.39, 6.04, 8.03], [-5.59, 0.0, 7.96], [-0.0, 6.21, 8.01], [-0.01, 1.7, 8.01], [-9.99, 0.0, 9.2], [-6.78, 0.0, 9.2], [-9.58, 3.95, 9.55], [-7.2, 3.95, 9.55], [-5.59, 5.96, 10.8], [-0.0, 1.95, 10.8], [-8.39, 3.95, 10.77], [-8.39, 2.26, 10.77], [-8.39, 5.65, 10.77], [-7.19, 3.95, 11.96], [-9.59, 3.95, 11.96], [-6.79, 0.0, 12.44], [-9.98, 0.0, 12.44], [-8.38, 1.98, 13.64], [-8.38, 5.93, 13.64], [0.0, 0.0, 13.64], [-5.59, 6.21, 13.64], [-5.59, 1.7, 13.64], [-9.98, 0.0, 14.84], [-6.79, 0.0, 14.84], [-9.59, 3.95, 15.23], [-7.18, 3.95, 15.23], [0.0, 5.93, 16.44], [-5.59, 1.98, 16.44], [-8.38, 3.95, 16.44], [-8.38, 2.25, 16.44], [-8.38, 5.65, 16.44], [-7.18, 3.95, 17.64], [-9.59, 3.95, 17.64], [-6.79, 0.0, 18.03], [-9.98, 0.0, 18.03], [-8.38, 1.98, 19.23], [-8.38, 5.93, 19.23], [0.0, 0.0, 19.23], [0.0, 6.21, 19.23], [0.0, 1.7, 19.23], [-9.98, 0.0, 20.43], [-6.79, 0.0, 20.43], [-9.58, 3.94, 20.96], [-7.18, 3.98, 20.96], [-11.15, 5.94, 21.97], [-0.02, 1.99, 21.98], [-8.37, 3.92, 22.15], [-8.35, 2.23, 22.11], [-8.41, 5.61, 22.22], [-7.17, 3.91, 23.36], [-9.56, 3.86, 23.38], [-6.77, 7.86, 23.64], [-10.06, 0.46, 23.76], [-8.34, 1.98, 25.04], [-8.3, 5.79, 24.95], [-11.08, 7.88, 25.0], [-10.99, 6.27, 24.52], [-0.05, 1.59, 25.61], [-9.77, 7.68, 26.0], [-6.85, 7.8, 26.01], [-8.4, 3.33, 39.26], [-7.72, 6.79, 39.26], [-5.38, 6.29, 38.62], [-9.65, 5.36, 38.62], [-9.39, 7.14, 38.73], [-0.06, 4.5, 38.73], [-10.37, 3.11, 37.84], [-7.26, 4.87, 37.83], [-8.61, 7.0, 36.95], [-7.91, 2.55, 36.95], [-9.31, 4.73, 36.12], [-6.09, 6.4, 36.12], [-9.55, 2.93, 36.14], [-7.7, 5.58, 36.14], [-6.84, 4.14, 35.3], [-0.02, 3.27, 35.3], [-8.76, 2.78, 34.45], [-8.11, 6.27, 34.45], [-5.78, 5.79, 33.61], [-10.0, 4.82, 33.61], [-9.75, 6.62, 33.61], [-0.43, 3.99, 33.61], [-7.03, 7.82, 32.79], [-7.67, 4.33, 32.79], [-8.95, 6.45, 31.92], [-8.31, 2.07, 31.92], [-9.7, 4.2, 31.1], [-6.47, 5.87, 31.12], [-9.96, 2.4, 31.09], [-8.07, 5.01, 31.09], [-7.15, 3.61, 30.29], [-7.87, 0.14, 30.28], [-9.17, 2.24, 29.39], [-8.5, 5.76, 29.39], [-6.12, 5.25, 28.62], [-10.38, 4.32, 28.58], [-6.37, 3.47, 28.47], [-8.27, 0.85, 28.55], [-7.34, 7.32, 27.95], [-8.06, 3.82, 28.01], [-0.94, 5.96, 39.26], [-0.26, 1.52, 39.26], [-9.11, 1.02, 38.62], [-2.2, 0.09, 38.62], [-1.94, 1.87, 38.73], [-3.79, 7.13, 38.73], [-2.92, 5.74, 37.84], [-10.99, 7.5, 37.83], [-1.16, 1.73, 36.95], [-0.46, 5.19, 36.95], [-1.86, 7.37, 36.12], [-9.81, 1.13, 36.12], [-2.1, 5.57, 36.14], [-0.25, 0.31, 36.14], [-10.57, 6.77, 35.3], [-3.74, 5.9, 35.3], [-1.31, 5.42, 34.45], [-0.66, 1.0, 34.45], [-9.5, 0.52, 33.61], [-2.54, 7.45, 33.61], [-2.3, 1.35, 33.61], [-4.16, 6.62, 33.61], [-10.75, 2.55, 32.78], [-0.21, 6.96, 32.78], [-1.49, 1.2, 31.93], [-0.85, 4.69, 31.92], [-2.24, 6.83, 31.12], [-10.19, 0.6, 31.12], [-2.5, 5.03, 31.08], [-0.62, 7.66, 31.09], [-10.93, 6.23, 30.27], [-0.4, 2.77, 30.22], [-1.67, 4.84, 29.39], [-1.05, 0.51, 29.41], [-9.85, 7.89, 28.66], [-2.93, 6.94, 28.69], [-10.12, 6.09, 28.53], [-0.81, 3.47, 28.45], [-11.11, 2.04, 27.82], [-0.6, 6.46, 27.95], [-4.67, 0.69, 39.26], [-3.99, 4.16, 39.26], [-1.66, 3.66, 38.62], [-5.93, 2.72, 38.62], [-5.66, 4.51, 38.73], [-7.52, 1.86, 38.73], [-6.64, 0.47, 37.84], [-3.54, 2.23, 37.83], [-4.88, 4.37, 36.95], [-4.18, 7.82, 36.95], [-5.59, 2.1, 36.12], [-2.36, 3.77, 36.12], [-5.83, 0.3, 36.14], [-3.98, 2.94, 36.14], [-3.11, 1.5, 35.3], [-7.47, 0.63, 35.3], [-5.04, 0.15, 34.45], [-4.39, 3.64, 34.45], [-2.05, 3.15, 33.61], [-6.27, 2.18, 33.61], [-6.03, 3.98, 33.61], [-7.89, 1.35, 33.61], [-3.29, 5.18, 32.78], [-3.94, 1.7, 32.78], [-5.21, 3.82, 31.93], [-4.58, 7.34, 31.93], [-5.96, 1.56, 31.12], [-2.73, 3.23, 31.09], [-6.23, 7.67, 31.1], [-4.34, 2.39, 31.09], [-3.45, 0.97, 30.26], [-4.15, 5.4, 30.31], [-5.39, 7.49, 29.43], [-4.78, 3.06, 29.37], [-2.4, 2.61, 28.58], [-6.68, 1.7, 28.65], [-2.66, 0.82, 28.51], [-4.53, 6.1, 28.52], [-3.66, 4.64, 28.01], [-4.33, 1.13, 27.91]], "relaxed_positions_A": [[-1.23, 0.01, 6.82], [-4.37, 0.01, 6.82], [-2.8, 1.87, 8.03], [-2.8, 6.04, 8.03], [-0.0, 0.0, 7.96], [-5.59, 6.21, 8.01], [-5.59, 1.7, 8.01], [-4.4, 0.0, 9.2], [-1.19, 0.0, 9.2], [-3.99, 3.95, 9.55], [-1.61, 3.95, 9.55], [-0.0, 5.96, 10.8], [-5.59, 1.95, 10.8], [-2.8, 3.95, 10.77], [-2.8, 2.26, 10.77], [-2.8, 5.65, 10.77], [-1.6, 3.95, 11.96], [-4.0, 3.95, 11.96], [-1.2, 0.0, 12.44], [-4.39, 0.0, 12.44], [-2.79, 1.98, 13.64], [-2.79, 5.93, 13.64], [-5.59, 0.0, 13.64], [0.0, 6.21, 13.64], [0.0, 1.7, 13.64], [-4.39, 0.0, 14.84], [-1.2, 0.0, 14.84], [-4.0, 3.95, 15.23], [-1.59, 3.95, 15.23], [-5.59, 5.93, 16.44], [0.0, 1.98, 16.44], [-2.79, 3.95, 16.44], [-2.79, 2.25, 16.44], [-2.79, 5.65, 16.44], [-1.59, 3.95, 17.64], [-4.0, 3.95, 17.64], [-1.2, 0.0, 18.03], [-4.39, 0.0, 18.03], [-2.79, 1.98, 19.23], [-2.79, 5.93, 19.23], [-5.59, 0.0, 19.23], [-5.59, 6.21, 19.23], [-5.59, 1.7, 19.23], [-4.39, 0.0, 20.43], [-1.2, 0.0, 20.43], [-4.0, 3.95, 20.91], [-1.6, 3.95, 20.9], [-5.59, 5.92, 22.04], [-5.59, 1.96, 22.05], [-2.8, 3.94, 22.1], [-2.79, 2.25, 22.09], [-2.8, 5.63, 22.11], [-1.59, 3.93, 23.31], [-3.98, 3.93, 23.31], [-1.25, -0.01, 23.75], [-4.37, 0.07, 23.64], [-2.74, 1.96, 24.97], [-2.82, 5.94, 24.9], [-5.61, -0.0, 24.79], [-5.5, 6.22, 24.8], [-5.72, 1.68, 24.8], [-4.43, 0.11, 26.02], [-1.05, 7.56, 26.1], [-6.82, 0.01, 6.82], [-9.96, 0.01, 6.82], [-8.39, 1.87, 8.03], [-8.39, 6.04, 8.03], [-5.59, 0.0, 7.96], [-0.0, 6.21, 8.01], [-0.01, 1.7, 8.01], [-9.99, 0.0, 9.2], [-6.78, 0.0, 9.2], [-9.58, 3.95, 9.55], [-7.2, 3.95, 9.55], [-5.59, 5.96, 10.8], [-0.0, 1.95, 10.8], [-8.39, 3.95, 10.77], [-8.39, 2.26, 10.77], [-8.39, 5.65, 10.77], [-7.19, 3.95, 11.96], [-9.59, 3.95, 11.96], [-6.79, 0.0, 12.44], [-9.98, 0.0, 12.44], [-8.38, 1.98, 13.64], [-8.38, 5.93, 13.64], [0.0, 0.0, 13.64], [-5.59, 6.21, 13.64], [-5.59, 1.7, 13.64], [-9.98, 0.0, 14.84], [-6.79, 0.0, 14.84], [-9.59, 3.95, 15.23], [-7.18, 3.95, 15.23], [0.0, 5.93, 16.44], [-5.59, 1.98, 16.44], [-8.38, 3.95, 16.44], [-8.38, 2.25, 16.44], [-8.38, 5.65, 16.44], [-7.18, 3.95, 17.64], [-9.59, 3.95, 17.64], [-6.79, 0.0, 18.03], [-9.98, 0.0, 18.03], [-8.38, 1.98, 19.23], [-8.38, 5.93, 19.23], [0.0, 0.0, 19.23], [0.0, 6.21, 19.23], [0.0, 1.7, 19.23], [-9.98, 0.0, 20.43], [-6.79, 0.0, 20.43], [-9.59, 3.93, 20.89], [-7.19, 3.96, 20.88], [-11.17, 5.92, 22.0], [-0.02, 1.97, 22.05], [-8.38, 3.92, 22.09], [-8.36, 2.23, 22.05], [-8.41, 5.61, 22.12], [-7.18, 3.91, 23.29], [-9.57, 3.87, 23.3], [-6.78, 7.83, 23.58], [-10.04, 0.12, 23.53], [-8.41, 1.93, 24.97], [-8.34, 5.77, 24.95], [-11.11, 7.8, 24.82], [-11.05, 6.13, 24.61], [-0.04, 1.58, 25.06], [-9.8, 7.75, 25.87], [-6.87, 7.79, 25.94], [-8.38, 3.37, 39.28], [-7.7, 6.83, 39.28], [-5.37, 6.33, 38.64], [-9.64, 5.4, 38.64], [-9.37, 7.18, 38.75], [-0.04, 4.54, 38.75], [-10.35, 3.15, 37.86], [-7.24, 4.91, 37.86], [-8.59, 7.04, 36.97], [-7.89, 2.59, 36.97], [-9.3, 4.77, 36.14], [-6.07, 6.44, 36.14], [-9.53, 2.97, 36.16], [-7.69, 5.62, 36.16], [-6.82, 4.18, 35.32], [0.0, 3.31, 35.32], [-8.74, 2.82, 34.47], [-8.1, 6.31, 34.47], [-5.76, 5.83, 33.63], [-9.98, 4.86, 33.63], [-9.73, 6.66, 33.63], [-0.42, 4.03, 33.63], [-7.01, 7.85, 32.81], [-7.65, 4.37, 32.81], [-8.94, 6.49, 31.94], [-8.29, 2.1, 31.94], [-9.68, 4.23, 31.12], [-6.46, 5.9, 31.14], [-9.95, 2.43, 31.11], [-8.06, 5.05, 31.09], [-7.12, 3.65, 30.31], [-7.85, 0.17, 30.31], [-9.14, 2.25, 29.42], [-8.51, 5.77, 29.39], [-6.11, 5.27, 28.64], [-10.39, 4.35, 28.61], [-6.36, 3.48, 28.47], [-8.26, 0.87, 28.54], [-7.35, 7.35, 27.95], [-8.05, 3.81, 28.01], [-0.93, 6.0, 39.28], [-0.25, 1.56, 39.28], [-9.09, 1.06, 38.64], [-2.18, 0.13, 38.64], [-1.92, 1.91, 38.75], [-3.77, 7.17, 38.75], [-2.9, 5.78, 37.86], [-10.97, 7.54, 37.86], [-1.14, 1.77, 36.97], [-0.44, 5.23, 36.97], [-1.84, 7.41, 36.14], [-9.79, 1.17, 36.14], [-2.08, 5.61, 36.16], [-0.23, 0.35, 36.16], [-10.55, 6.81, 35.32], [-3.73, 5.94, 35.32], [-1.29, 5.46, 34.47], [-0.64, 1.04, 34.47], [-9.48, 0.56, 33.63], [-2.52, 7.49, 33.63], [-2.28, 1.39, 33.63], [-4.14, 6.66, 33.63], [-10.73, 2.59, 32.81], [-0.2, 6.99, 32.81], [-1.48, 1.23, 31.94], [-0.84, 4.72, 31.94], [-2.23, 6.86, 31.15], [-10.19, 0.63, 31.15], [-2.48, 5.06, 31.09], [-0.62, 7.69, 31.1], [-10.9, 6.27, 30.29], [-0.4, 2.82, 30.28], [-1.65, 4.87, 29.38], [-1.06, 0.54, 29.43], [-9.84, 7.91, 28.71], [-2.93, 6.95, 28.72], [-10.13, 6.13, 28.52], [-0.79, 3.48, 28.46], [-11.07, 2.05, 27.93], [-0.59, 6.54, 27.92], [-4.65, 0.73, 39.28], [-3.97, 4.2, 39.28], [-1.64, 3.7, 38.64], [-5.91, 2.76, 38.64], [-5.65, 4.55, 38.75], [-7.5, 1.9, 38.75], [-6.63, 0.51, 37.86], [-3.52, 2.27, 37.86], [-4.86, 4.41, 36.97], [-4.16, 7.86, 36.97], [-5.57, 2.14, 36.14], [-2.34, 3.81, 36.14], [-5.81, 0.34, 36.16], [-3.96, 2.98, 36.16], [-3.1, 1.54, 35.32], [-7.45, 0.67, 35.32], [-5.02, 0.19, 34.47], [-4.37, 3.68, 34.47], [-2.03, 3.19, 33.63], [-6.25, 2.22, 33.63], [-6.01, 4.02, 33.63], [-7.87, 1.39, 33.63], [-3.27, 5.22, 32.81], [-3.92, 1.73, 32.81], [-5.2, 3.86, 31.94], [-4.56, 7.37, 31.95], [-5.95, 1.59, 31.14], [-2.72, 3.27, 31.12], [-6.21, 7.7, 31.11], [-4.33, 2.42, 31.11], [-3.43, 1.01, 30.29], [-4.13, 5.43, 30.32], [-5.38, 7.51, 29.44], [-4.77, 3.1, 29.4], [-2.38, 2.62, 28.6], [-6.67, 1.72, 28.7], [-2.66, 0.83, 28.5], [-4.52, 6.12, 28.51], [-3.66, 4.65, 28.0], [-4.32, 1.17, 27.92]], "largest_force_eV_per_A": 0.064}, "run_times": ["structure search with the learned potential PET-MAD and D3 (246 atoms): 1,035 s on 16 vCPUs (AMD EPYC).", "r²SCAN+rVV10 potentials and edges of a bulk crystal in our DFT code (9 atoms): 5 s on 16 vCPUs (AMD EPYC).", "HSE06 band edges of a bulk crystal in our DFT code (9 atoms): 10 s on 16 vCPUs (AMD EPYC).", "r²SCAN+rVV10 relaxation of a slab in our DFT code, 7 runs (120 to 246 atoms): 116 to 1,508 s each on 16 vCPUs (Intel Xeon).", "r²SCAN+rVV10 single point of a slab in our DFT code, 3 runs (246 atoms): 412 to 603 s each on 60 vCPUs (Intel Xeon).", "r²SCAN+rVV10 single point of a slab in our DFT code, 4 runs (120 to 126 atoms): 189 to 314 s each on 16 vCPUs (Intel Xeon)."]}